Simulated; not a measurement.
{"material": "Immm K₂PtS₂(001) on P2₁/m Bi₂In₄S₉(100)", "family": "junctions of semiconductors and insulators", "design": {"substrate": "Bi2In4S9", "film": "K2PtS2", "fit": 1}, "method": "One abrupt interface between two stoichiometric slabs in vacuum, at 0 K, with the film strained to the substrate. Indices are on the axes of each space group's standard setting. Each crystal was relaxed beforehand in r²SCAN+rVV10 in VASP. The learned potential PET-MAD ranked its faces and endings, and with D3 chose the arrangement, and but for magnetic metals and some other magnets set the film's thinning and inner displacements and each slab's far face, which DFT holds as they are. r²SCAN+rVV10 in our DFT code (PAW, 480 eV, dipole correction) relaxed up to 6 Å on each side of the interface, and the same atoms of each slab alone, for up to three pairs of endings. The values are those of the pair with the highest work of separation less the cost of its two cuts, which is the potential's less what the bare slabs gain in DFT. Band edges are those of the unstrained bulk crystals in HSE06, plus any spin–orbit shift from r²SCAN in VASP, lined up by the atoms' potentials in each slab's middle, and followed to the interface along any field there.", "check_against_measurements": {"summary": "The valence offsets were compared with published measurements on 103 pairs, whatever face was measured, and the conduction offsets on 40, many of them derived from measured gaps. They were 0.91 and 0.93 eV off (root mean square). Half of the valence offsets were within 0.38 eV, but 19 missed by over 1 eV, and the worst by 3.9 eV. Sorted afterwards, those with a face that is said to be made neutral by a partly filled plane, or with a warning of a field, did no better than predicting no change, and those with a gap of over 6 eV were about 1.2 eV off. The work and the dipole are unchecked. About a fifth of the library was added after this comparison: most of its magnets, ordered alloys and semimetals, every crystal of over 24 atoms, and those with Pr, Nd or a noble gas.", "properties": {"valence offset": {"bar": "missed, with a mean error in a change of 0.92 eV, against a bar of 0.35 and 1.76 for predicting no change", "least_change_taken_as_resolved": "0.95 eV"}, "conduction offset": {"bar": "missed, with a mean error in a change of 0.70 eV, against a bar of 0.35 and 1.42 for predicting no change", "least_change_taken_as_resolved": "0.95 eV"}}}, "warnings": ["Only those faces of Bi₂In₄S₉ that have small cells were tried, so it may have one of lower energy.", "Nothing tests how far the two crystals would react in time, or whether this interface could be grown. Other faces, endings or oxygen contents can give very different values."], "caution": "Some of these results are doubtful; see the notes after them.", "substrate": {"formula": "Bi2In4S9", "space_group": "P2_1/m", "lattice_lengths_A": [11.127, 3.925, 16.244], "face": "(100)", "cells_in_the_ending": 1, "outer_planes_before_relaxing": "S₂, In₂ at 1.4 Å, S at 2.4 Å, S at 2.9 Å (the cut goes through a plane of S₃, and leaves it partly filled, with S₂)", "on_the_relaxed_bare_face": "each element's outermost atom lies at a depth of 0.0 Å for S, 0.9 Å for In and 5.3 Å for Bi", "hse06_gap_eV": 2.3, "r2scan_rvv10_gap_without_spin_orbit_coupling_eV": 2.06, "spin_orbit_coupling_included": true, "bare_ionisation_energy_eV": 7.44, "bare_electron_affinity_eV": 5.14}, "film": {"formula": "K2PtS2", "space_group": "Immm", "lattice_lengths_A": [3.61, 7.057, 9.307], "face": "(001)", "cells_in_the_ending": 1, "outer_planes_before_relaxing": "K, PtS₂ at 1.8 Å", "on_the_relaxed_bare_face": "each element's outermost atom lies at a depth of 0.0 Å for K, 1.5 Å for Pt and 1.5 Å for S", "note": "The lattice lengths are the unstrained crystal's, and the bare levels the strained film's.", "hse06_gap_eV": 2.4, "r2scan_rvv10_gap_without_spin_orbit_coupling_eV": 1.49, "spin_orbit_coupling_included": true, "bare_ionisation_energy_eV": 2.62, "bare_electron_affinity_eV": 0.21}, "fit": "5 cells of K₂PtS₂(001) on 2 of Bi₂In₄S₉(100), with [110] along [010], in 127.5 Å² and 245 atoms; the film is strained by +1.4% and −1.3% in the plane and +0.1% along its normal", "values": {"valence_offset_eV": 1.96, "conduction_offset_eV": 2.06, "work_of_separation_J_per_m2": 0.36, "shortest_distance_across_A": 3.11, "interface_dipole_eV": -2.87, "alignment": "staggered (type II), with the lower conduction edge in Bi₂In₄S₉ and the higher valence edge in K₂PtS₂"}, "standard_errors": {"valence_offset_eV": 0.2, "conduction_offset_eV": 0.2, "interface_dipole_eV": 0.2}, "definitions": {"valence_offset_eV": "The film's valence edge less the substrate's.", "conduction_offset_eV": "The film's conduction edge less the substrate's.", "work_of_separation_J_per_m2": "The energy to part the interface into two relaxed slabs, with the film still strained.", "shortest_distance_across_A": "The shortest distance between an atom of the substrate and one of the film.", "interface_dipole_eV": "How far joining raises the film's levels against the substrate's, from where a common vacuum level puts them.", "standard_errors": "Rough allowances for tied endings, a field in a slab, charge in r²SCAN's bands or a semimetal's gap on the k-mesh. They aren't statistical, and leave out the method's own error."}, "search": ["the learned potential PET-MAD, with D3's dispersion, relaxed 32 placings, and has a work of separation of 0.54 J/m² for this one", "Bi₂In₄S₉ ends, before relaxing and in one cell of its face, in S₂, In₂ at 1.4 Å, S at 2.4 Å, S at 2.9 Å (the cut goes through a plane of S₃, and leaves it partly filled, with S₂)", "K₂PtS₂ ends, before relaxing and in one cell of its face, in K, PtS₂ at 1.8 Å"], "other_endings": [], "bonding": "shortest distance across 3.11 Å (K–S, the film's atom first); contacts within 1.17 times their covalent radii and 0.7 Å of both atoms' shortest: K–S 6.3 per nm² at 3.11–3.58 Å", "structure": {"cell_A": [[7.85, 0.0, 0.0], [0.0, 16.244, 0.0], [0.0, 0.0, 64.0]], "symbols": "S S In In S S S In S In Bi Bi S S S S S S Bi Bi In S In S S S S S In In In In S S S S S In S In Bi Bi S S S S S S Bi Bi In S In S S S In In S S S S In In S S S In S In Bi Bi S S S S S S Bi Bi In S In S S S S S In In In In S S S S S In S In Bi Bi S S S S S S Bi Bi In S In S S S In In S S K Pt S S K K Pt S S K K Pt S S K K Pt S S K K Pt S S K K Pt S S K K Pt S S K K Pt S S K K Pt S S K K Pt S S K K Pt S S K K Pt S S K K Pt S S K K Pt S S K K Pt S S K K Pt S S K K Pt S S K K Pt S S K K Pt S S K K Pt S S K K Pt S S K K Pt S S K K Pt S S K K Pt S S K K Pt S S K", "substrate_atoms": 120, "positions_from_the_learned_potential_A": [[0.95, 9.26, 7.96], [2.93, 5.55, 7.62], [0.97, 4.95, 9.04], [2.91, 7.96, 8.6], [0.97, 2.6, 9.74], [0.97, 6.98, 10.47], [2.94, 15.95, 11.35], [2.93, 2.28, 11.37], [2.95, 4.43, 12.71], [0.99, 6.02, 12.79], [0.98, 10.2, 12.91], [0.98, 15.54, 13.16], [2.95, 7.96, 13.29], [2.94, 11.99, 13.24], [0.98, 1.85, 13.38], [2.94, 16.07, 15.34], [0.98, 5.82, 15.42], [0.98, 9.95, 15.48], [2.94, 2.41, 15.53], [2.94, 7.59, 15.87], [2.94, 11.81, 15.92], [0.98, 13.41, 16.02], [0.98, 15.57, 17.31], [0.98, 1.92, 17.34], [2.94, 11.23, 18.43], [0.98, 7.91, 18.49], [2.94, 4.73, 18.52], [2.94, 15.4, 18.95], [0.98, 3.85, 19.74], [0.98, 10.1, 19.82], [2.94, 6.98, 19.99], [2.94, 13.23, 20.07], [0.98, 1.67, 20.86], [0.98, 12.35, 21.3], [2.94, 9.16, 21.32], [0.98, 5.84, 21.38], [2.94, 15.15, 22.47], [2.94, 1.51, 22.5], [2.94, 3.66, 23.79], [0.98, 5.27, 23.89], [0.98, 9.49, 23.95], [0.98, 14.67, 24.28], [2.94, 7.13, 24.34], [2.94, 11.26, 24.39], [0.98, 1.01, 24.47], [2.95, 15.15, 26.5], [0.98, 5.07, 26.59], [0.99, 9.1, 26.53], [2.94, 1.51, 26.61], [2.94, 6.83, 26.89], [2.95, 11.0, 26.96], [0.96, 12.41, 27.74], [0.97, 14.9, 28.45], [0.98, 1.2, 28.45], [2.91, 9.91, 29.35], [2.93, 14.55, 30.15], [0.98, 9.09, 31.1], [2.93, 12.13, 30.54], [0.91, 11.53, 31.95], [2.94, 7.74, 31.89], [4.88, 9.26, 7.96], [6.85, 5.55, 7.62], [4.89, 4.95, 9.04], [6.84, 7.96, 8.6], [4.9, 2.6, 9.74], [4.9, 6.98, 10.47], [6.87, 15.95, 11.35], [6.86, 2.28, 11.37], [6.87, 4.43, 12.71], [4.91, 6.02, 12.79], [4.91, 10.2, 12.91], [4.91, 15.54, 13.16], [6.87, 7.96, 13.29], [6.87, 11.99, 13.24], [4.91, 1.85, 13.38], [6.87, 16.07, 15.34], [4.91, 5.82, 15.42], [4.91, 9.95, 15.48], [6.87, 2.41, 15.53], [6.87, 7.59, 15.87], [6.87, 11.81, 15.92], [4.91, 13.41, 16.02], [4.91, 15.57, 17.31], [4.91, 1.92, 17.34], [6.87, 11.23, 18.43], [4.91, 7.91, 18.49], [6.87, 4.73, 18.52], [6.87, 15.4, 18.95], [4.91, 3.85, 19.74], [4.91, 10.1, 19.82], [6.87, 6.98, 19.99], [6.87, 13.23, 20.07], [4.91, 1.67, 20.86], [4.91, 12.35, 21.3], [6.87, 9.16, 21.32], [4.91, 5.84, 21.38], [6.87, 15.15, 22.47], [6.87, 1.51, 22.5], [6.87, 3.66, 23.79], [4.91, 5.27, 23.89], [4.91, 9.49, 23.95], [4.91, 14.67, 24.28], [6.87, 7.13, 24.34], [6.87, 11.26, 24.39], [4.91, 1.01, 24.47], [6.86, 15.16, 26.49], [4.91, 5.07, 26.59], [4.9, 9.11, 26.53], [6.86, 1.53, 26.61], [6.87, 6.84, 26.89], [6.87, 10.95, 26.95], [4.94, 12.41, 27.8], [4.91, 14.9, 28.46], [4.9, 1.21, 28.46], [6.87, 9.76, 29.32], [6.87, 14.52, 30.14], [4.86, 9.11, 31.02], [6.82, 12.07, 30.36], [4.92, 11.52, 31.96], [6.81, 7.92, 32.1], [6.59, 10.21, 56.38], [3.45, 11.83, 54.85], [5.61, 12.78, 54.85], [1.29, 10.88, 54.84], [6.58, 10.21, 52.96], [4.23, 13.45, 51.97], [7.38, 11.83, 50.14], [0.12, 9.53, 50.14], [5.21, 10.88, 50.15], [4.23, 13.46, 48.35], [6.59, 10.21, 47.28], [3.45, 11.83, 45.49], [5.61, 12.78, 45.49], [1.29, 10.88, 45.49], [6.59, 10.21, 43.7], [4.23, 13.46, 42.62], [7.38, 11.83, 40.83], [0.12, 9.53, 40.83], [5.21, 10.88, 40.83], [4.24, 13.45, 38.98], [6.57, 10.22, 37.93], [3.44, 11.84, 36.15], [4.0, 9.54, 36.17], [7.53, 7.63, 36.25], [6.61, 10.17, 34.42], [0.32, 13.46, 56.38], [5.02, 15.08, 54.85], [7.18, 16.03, 54.85], [2.86, 14.13, 54.84], [0.3, 13.46, 52.96], [5.8, 0.46, 51.97], [1.1, 15.08, 50.14], [1.69, 12.78, 50.14], [6.78, 14.13, 50.15], [5.8, 0.46, 48.35], [0.31, 13.46, 47.28], [5.02, 15.08, 45.49], [7.18, 16.03, 45.49], [2.86, 14.13, 45.49], [0.31, 13.46, 43.7], [5.8, 0.46, 42.62], [1.1, 15.08, 40.83], [1.69, 12.78, 40.83], [6.78, 14.13, 40.83], [5.82, 0.44, 39.0], [0.32, 13.46, 37.91], [5.06, 15.06, 36.15], [5.61, 12.76, 36.16], [1.28, 10.91, 36.19], [0.26, 13.49, 34.35], [1.89, 0.46, 56.38], [6.59, 2.08, 54.85], [0.9, 3.03, 54.85], [4.43, 1.14, 54.84], [1.87, 0.46, 52.96], [7.37, 3.71, 51.97], [2.67, 2.09, 50.14], [3.26, 16.03, 50.14], [0.5, 1.14, 50.15], [7.37, 3.71, 48.35], [1.88, 0.46, 47.28], [6.59, 2.09, 45.49], [0.9, 3.04, 45.49], [4.43, 1.14, 45.49], [1.88, 0.46, 43.7], [7.37, 3.71, 42.62], [2.67, 2.09, 40.83], [3.26, 16.03, 40.83], [0.5, 1.14, 40.83], [7.37, 3.68, 39.03], [1.89, 0.47, 37.94], [6.61, 2.08, 36.18], [7.23, 16.03, 36.12], [2.89, 14.15, 36.12], [2.07, 0.68, 34.38], [3.46, 3.71, 56.38], [0.31, 5.33, 54.85], [2.47, 6.28, 54.85], [6.0, 4.38, 54.84], [3.44, 3.71, 52.96], [1.09, 6.96, 51.97], [4.24, 5.33, 50.14], [4.83, 3.04, 50.14], [2.07, 4.39, 50.15], [1.09, 6.96, 48.35], [3.45, 3.71, 47.28], [0.31, 5.33, 45.49], [2.47, 6.28, 45.49], [6.0, 4.39, 45.49], [3.45, 3.71, 43.7], [1.09, 6.96, 42.62], [4.24, 5.33, 40.83], [4.83, 3.04, 40.83], [2.07, 4.39, 40.83], [1.09, 6.98, 39.06], [3.45, 3.7, 37.77], [0.29, 5.33, 36.31], [0.89, 3.05, 36.16], [4.48, 1.1, 36.21], [0.96, 5.93, 33.42], [5.02, 6.96, 56.38], [1.88, 8.58, 54.85], [4.04, 9.53, 54.85], [7.57, 7.63, 54.84], [5.01, 6.96, 52.96], [2.66, 10.21, 51.97], [5.81, 8.58, 50.14], [6.4, 6.28, 50.14], [3.64, 7.63, 50.15], [2.66, 10.21, 48.35], [5.02, 6.96, 47.28], [1.88, 8.58, 45.49], [4.04, 9.53, 45.49], [7.57, 7.63, 45.49], [5.02, 6.96, 43.7], [2.66, 10.21, 42.62], [5.81, 8.58, 40.83], [6.4, 6.28, 40.83], [3.64, 7.63, 40.83], [2.66, 10.22, 39.0], [5.01, 6.95, 37.95], [1.84, 8.6, 36.2], [2.43, 6.32, 36.27], [6.01, 4.36, 36.21], [4.86, 6.83, 34.41]], "relaxed_positions_A": [[0.95, 9.26, 7.96], [2.93, 5.55, 7.62], [0.97, 4.95, 9.04], [2.91, 7.96, 8.6], [0.97, 2.6, 9.74], [0.97, 6.98, 10.47], [2.94, 15.95, 11.35], [2.93, 2.28, 11.37], [2.95, 4.43, 12.71], [0.99, 6.02, 12.79], [0.98, 10.2, 12.91], [0.98, 15.54, 13.16], [2.95, 7.96, 13.29], [2.94, 11.99, 13.24], [0.98, 1.85, 13.38], [2.94, 16.07, 15.34], [0.98, 5.82, 15.42], [0.98, 9.95, 15.48], [2.94, 2.41, 15.53], [2.94, 7.59, 15.87], [2.94, 11.81, 15.92], [0.98, 13.41, 16.02], [0.98, 15.57, 17.31], [0.98, 1.92, 17.34], [2.94, 11.23, 18.43], [0.98, 7.91, 18.49], [2.94, 4.73, 18.52], [2.94, 15.4, 18.95], [0.98, 3.85, 19.74], [0.98, 10.1, 19.82], [2.94, 6.98, 19.99], [2.94, 13.23, 20.07], [0.98, 1.67, 20.86], [0.98, 12.35, 21.3], [2.94, 9.16, 21.32], [0.98, 5.84, 21.38], [2.94, 15.15, 22.47], [2.94, 1.51, 22.5], [2.94, 3.66, 23.79], [0.98, 5.27, 23.89], [0.98, 9.49, 23.95], [0.98, 14.67, 24.28], [2.94, 7.13, 24.34], [2.94, 11.26, 24.39], [0.98, 1.01, 24.47], [2.95, 15.12, 26.46], [0.98, 5.05, 26.6], [1.0, 9.07, 26.55], [2.94, 1.49, 26.61], [2.94, 6.83, 26.94], [2.95, 10.98, 26.99], [0.96, 12.43, 27.65], [0.97, 14.85, 28.45], [0.98, 1.17, 28.45], [2.91, 9.95, 29.37], [2.93, 14.55, 30.14], [0.98, 9.12, 31.15], [2.94, 12.14, 30.6], [0.92, 11.56, 32.0], [2.96, 7.79, 31.92], [4.88, 9.26, 7.96], [6.85, 5.55, 7.62], [4.89, 4.95, 9.04], [6.84, 7.96, 8.6], [4.9, 2.6, 9.74], [4.9, 6.98, 10.47], [6.87, 15.95, 11.35], [6.86, 2.28, 11.37], [6.87, 4.43, 12.71], [4.91, 6.02, 12.79], [4.91, 10.2, 12.91], [4.91, 15.54, 13.16], [6.87, 7.96, 13.29], [6.87, 11.99, 13.24], [4.91, 1.85, 13.38], [6.87, 16.07, 15.34], [4.91, 5.82, 15.42], [4.91, 9.95, 15.48], [6.87, 2.41, 15.53], [6.87, 7.59, 15.87], [6.87, 11.81, 15.92], [4.91, 13.41, 16.02], [4.91, 15.57, 17.31], [4.91, 1.92, 17.34], [6.87, 11.23, 18.43], [4.91, 7.91, 18.49], [6.87, 4.73, 18.52], [6.87, 15.4, 18.95], [4.91, 3.85, 19.74], [4.91, 10.1, 19.82], [6.87, 6.98, 19.99], [6.87, 13.23, 20.07], [4.91, 1.67, 20.86], [4.91, 12.35, 21.3], [6.87, 9.16, 21.32], [4.91, 5.84, 21.38], [6.87, 15.15, 22.47], [6.87, 1.51, 22.5], [6.87, 3.66, 23.79], [4.91, 5.27, 23.89], [4.91, 9.49, 23.95], [4.91, 14.67, 24.28], [6.87, 7.13, 24.34], [6.87, 11.26, 24.39], [4.91, 1.01, 24.47], [6.86, 15.13, 26.45], [4.91, 5.05, 26.6], [4.89, 9.07, 26.55], [6.87, 1.5, 26.61], [6.87, 6.83, 26.94], [6.87, 10.91, 26.97], [4.94, 12.42, 27.71], [4.91, 14.87, 28.46], [4.9, 1.18, 28.45], [6.88, 9.8, 29.34], [6.87, 14.53, 30.13], [4.88, 9.13, 31.04], [6.83, 12.09, 30.42], [4.93, 11.54, 32.01], [6.82, 7.94, 32.13], [6.59, 10.2, 56.38], [3.45, 11.83, 54.85], [5.6, 12.77, 54.85], [1.29, 10.88, 54.84], [6.58, 10.21, 52.96], [4.23, 13.45, 51.96], [7.37, 11.83, 50.14], [0.11, 9.53, 50.14], [5.21, 10.88, 50.14], [4.23, 13.45, 48.35], [6.58, 10.2, 47.28], [3.45, 11.83, 45.49], [5.61, 12.78, 45.49], [1.28, 10.88, 45.49], [6.59, 10.2, 43.7], [4.23, 13.45, 42.62], [7.37, 11.83, 40.83], [0.11, 9.53, 40.83], [5.21, 10.88, 40.83], [4.23, 13.45, 39.0], [6.57, 10.21, 37.98], [3.44, 11.83, 36.14], [3.99, 9.53, 36.16], [7.52, 7.63, 36.24], [6.61, 10.16, 34.48], [0.31, 13.45, 56.38], [5.02, 15.07, 54.85], [7.17, 16.02, 54.85], [2.86, 14.13, 54.84], [0.3, 13.45, 52.96], [5.8, 0.45, 51.96], [1.09, 15.08, 50.14], [1.68, 12.78, 50.14], [6.78, 14.13, 50.14], [5.8, 0.46, 48.35], [0.31, 13.45, 47.28], [5.02, 15.08, 45.49], [7.18, 16.03, 45.49], [2.85, 14.13, 45.49], [0.31, 13.45, 43.7], [5.8, 0.46, 42.62], [1.09, 15.08, 40.83], [1.68, 12.78, 40.83], [6.78, 14.13, 40.83], [5.82, 0.44, 39.03], [0.32, 13.46, 37.97], [5.07, 15.06, 36.14], [5.6, 12.76, 36.15], [1.29, 10.91, 36.17], [0.27, 13.52, 34.44], [1.88, 0.46, 56.38], [6.59, 2.08, 54.85], [0.89, 3.03, 54.85], [4.43, 1.13, 54.84], [1.87, 0.46, 52.96], [7.37, 3.7, 51.96], [2.66, 2.08, 50.14], [3.25, 16.03, 50.14], [0.5, 1.13, 50.14], [7.37, 3.71, 48.35], [1.88, 0.46, 47.28], [6.59, 2.08, 45.49], [0.9, 3.03, 45.49], [4.42, 1.13, 45.49], [1.88, 0.46, 43.7], [7.37, 3.71, 42.62], [2.66, 2.08, 40.83], [3.25, 16.03, 40.83], [0.5, 1.13, 40.83], [7.36, 3.68, 39.06], [1.89, 0.46, 37.97], [6.61, 2.07, 36.17], [7.23, 16.03, 36.14], [2.9, 14.14, 36.12], [2.05, 0.71, 34.4], [3.45, 3.7, 56.38], [0.31, 5.33, 54.85], [2.46, 6.28, 54.85], [6.0, 4.38, 54.84], [3.44, 3.71, 52.96], [1.09, 6.95, 51.96], [4.23, 5.33, 50.14], [4.82, 3.03, 50.14], [2.07, 4.38, 50.14], [1.09, 6.96, 48.35], [3.44, 3.71, 47.28], [0.31, 5.33, 45.49], [2.47, 6.28, 45.49], [5.99, 4.38, 45.49], [3.45, 3.71, 43.7], [1.09, 6.95, 42.62], [4.23, 5.33, 40.83], [4.82, 3.03, 40.83], [2.07, 4.38, 40.83], [1.09, 6.97, 39.08], [3.44, 3.69, 37.84], [0.26, 5.33, 36.29], [0.88, 3.06, 36.16], [4.49, 1.08, 36.21], [1.0, 5.9, 33.42], [5.02, 6.95, 56.38], [1.88, 8.58, 54.85], [4.03, 9.53, 54.85], [7.57, 7.63, 54.84], [5.01, 6.96, 52.96], [2.66, 10.2, 51.96], [5.8, 8.58, 50.14], [6.39, 6.28, 50.14], [3.64, 7.63, 50.14], [2.66, 10.2, 48.35], [5.01, 6.95, 47.28], [1.88, 8.58, 45.49], [4.04, 9.53, 45.49], [7.56, 7.63, 45.49], [5.02, 6.96, 43.7], [2.66, 10.2, 42.62], [5.8, 8.58, 40.83], [6.39, 6.28, 40.83], [3.64, 7.63, 40.83], [2.66, 10.21, 39.02], [5.0, 6.94, 38.0], [1.83, 8.6, 36.18], [2.41, 6.32, 36.26], [5.99, 4.35, 36.2], [4.88, 6.82, 34.46]], "largest_force_eV_per_A": 0.031}, "notes_on_the_results": {"known_limit": "Our DFT code often warns that a k-mesh, which is shifted off Γ, lacks the crystal's symmetry. For 107 bulk crystals with that warning, the HSE06 gaps were within 0.1 eV of VASP's. Its effect on the slabs is untested. Bi₂In₄S₉'s gap here, which adds spin–orbit shifts from r²SCAN in VASP to HSE06's edges at a set of k-points, is probably wider than HSE06's own. ", "warnings": ["Bi₂In₄S₉'s bare levels, and so the dipole, are those of its partly filled plane, and may be far from a real surface's. So may the line-up, where the crystals hardly bond.", "The slab of K₂PtS₂ carries a field, by which its levels are put 0.18 eV higher at the interface than in its middle. The values are less sure for that.", "In r²SCAN's narrower gaps the two crystals' bands overlap, so charge that passes between them may make the offsets too small.", "The joined cell has rearranged, moving an atom of K in K₂PtS₂ by 3.4 Å, and another search could end elsewhere."]}, "run_times": ["structure search with the learned potential PET-MAD and D3 (245 atoms): 703 s on 16 vCPUs (AMD EPYC).", "r²SCAN+rVV10 potentials and edges of a bulk crystal in our DFT code, 2 runs (5 to 30 atoms): 10 to 28 s each on 16 vCPUs (AMD EPYC, Intel Xeon).", "HSE06 band edges of a bulk crystal in our DFT code (30 atoms): 12 s on 60 vCPUs (AMD EPYC).", "HSE06 band edges of a bulk crystal in our DFT code (5 atoms): 16 s on 16 vCPUs (Intel Xeon).", "r²SCAN+rVV10 relaxation of a slab in our DFT code, 3 runs (120 to 245 atoms): 201 to 2,235 s each on 16 vCPUs (Intel Xeon).", "r²SCAN+rVV10 single point of a slab in our DFT code (245 atoms): 644 s on 60 vCPUs (Intel Xeon).", "r²SCAN+rVV10 single point of a slab in our DFT code, 2 runs (120 to 125 atoms): 155 to 185 s each on 16 vCPUs (Intel Xeon)."]}